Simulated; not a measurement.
{"subject": "Diffusion of B in place of Si, with one Si vacancy, along the coincidence interface of tetragonal WSi2(110) with Ti-terminated TiN(111)", "series": ["Vacancies, alone or with a guest, diffusing along the coincidence interface of tetragonal WSi2(110) with Ti-terminated TiN(111), in which the moving element changes", "Diffusion of B in place of Si, with one Si vacancy, along interfaces of WSi2 (C11b), in which the liner or cap changes"], "method": "Plane-wave PAW r²SCAN, at a cutoff of 510 eV, with no spin–orbit coupling, zero-point energy, tunnelling or entropy. The periodic cell has 135 sites and one defect, 9.0 Å from its images. Its size is fixed, as are the atoms at its second interface, 13.6 Å away through the WSi2 and 9.6 Å on the other side. The perfect crystal's cell has 81 sites, and meshes that are about as dense. The perfect crystal's lowest form was also relaxed in r²SCAN in a cell of 432 sites. That changes its lowest energy by -0.61 eV in r²SCAN, -0.53 eV in PBEsol and -0.51 eV in RPBE, and the segregation energies count from there. The perfect crystal's barriers are still the smaller cell's. A learned potential proposed the defect's forms and the hops between them, some of several atoms at once, from 4.5 Å into the WSi2, where heights are negative, to 1.0 Å beyond the interface. The guest wasn't tried on the sites of the TiN or inside that, where it may lie lower. An optimiser of ours then relaxed on r²SCAN's forces the forms that might be lowest, and the forms and saddles of the lowest routes, aiming at 0.03 eV/Å, on 6 k-points and with a Gaussian smearing of 0.25 eV. Those runs had no spin. Hops in which atoms pass from site to site in a ring round the cell, or that take an antisite about half its width from the rest of the defect, were left out. Each relaxed hop was traced from end to end, in steps that move no atom by more than about 1 Å, so a short one may have no points but its ends and its top. No frequencies were calculated. Each energy is a single point on 35 k-points, with a search for lower electronic states, extrapolated from a smearing of 0.15 eV. There the program solves a few k-points and interpolates to the rest, and the search's trials take a coarser mesh. The other methods are such single points on r²SCAN's deciding structures, on 35 k-points, scaled to their own volume of WSi2: PBEsol (480 eV, lengths × 0.9988) and RPBE (480 eV, lengths × 1.011). Lengths, charges and moments are r²SCAN's. A route is a chain of hops that carries B on without end, at least partly along the named direction, and its migration barrier is its highest point over that defect's lowest form. A guest and its vacancy or extra atom travel together, within about half the cell's width, so routes on which they part are left out. Of the host's atoms only Si was sent from site to site, so forms and routes with antisites weren't sought, though any that turned up count. They could raise or lower the barrier. Each migration barrier counts from the lowest state in its own cell, so where the interface binds the mover it can have a higher one than the crystal and still carry more.", "known_errors": "In random cases without a gap, a second search, twice as hard and on another potential, changed the easiest direction's value by 0.03 eV on average (2% of the mean value), and by over 0.1 eV in 4 of 32, and the other direction's by 0.02 eV on average (1% of the mean value), and by over 0.1 eV in 3 of 32. In tests, mostly of metals' grain boundaries, a new search in a cell of about twice the area changed the easiest direction's value by 0.15 eV on average (8% of the mean value), and by over 0.1 eV in 7 of 12, and the other direction's by 0.13 eV on average (6% of the mean value), and by over 0.1 eV in 3 of 11. One ordered boundary or interface at 0 K isn't a real one, which is more disordered and has many routes. In MoSi2 and WSi2 a defect's energy can converge slowly with the cell's size. So a weak binding's sign may differ at a lower coverage. ", "lab_check": "This sort missed its lab check, of activation energies along wires' interfaces. Differences between liners or caps were off by 0.39 eV, or 128% of their measured size. Real liners and caps are often amorphous, and ours are crystals.", "clean_interface": {"method": "r²SCAN", "surface_cells_of_wire_and_partner": [4, 9], "angle_between_their_shortest_lattice_vectors_deg": 0.2, "wire_strain_percent": 0, "partner_principal_strains_percent": [1.2, 0.4], "wire_thickness_A": 13.6, "partner_thickness_A": 9.6, "wire_atoms_in_a_full_layer": 12, "wire_atoms_added_at_the_interface": 0, "wires_outer_layers": [{"atoms": 12, "spacing_from_the_partners_first_layer_A": 2.34}], "pairs_across_the_interface": {"Si-N": {"shortest_A": 3.49}, "Si-Ti": {"shortest_A": 2.46, "within_3.25_A": {"pairs_per_nm2": 19.7, "mean_A": 2.66}}, "W-N": {"shortest_A": 3.62}, "W-Ti": {"shortest_A": 2.55, "within_3.86_A": {"pairs_per_nm2": 26.8, "mean_A": 3.32}}}, "work_of_separation_J_m2": 4.49, "work_of_parting_one_layer_within_the_wire_J_m2": 4.3, "found_by": "learned potentials' searches over translations and the number of the wire's formula units, with the lowest forms relaxed in r²SCAN. The orientation and termination were chosen, and the interface was kept sharp."}, "in_the_perfect_crystal": [{"defect": "B in place of Si, with one Si vacancy", "searched": {"PET-MAD": {"starts": 42, "forms": 13, "paths": 46}, "r²SCAN": {"forms": 11, "paths": 2, "further_tops_looked_at": 6}}, "forms": [{"form": "A", "B": {"neighbours_A": {"W": [2.38, 2.51, 2.51, 2.57, 2.77], "Si": [2.41, 2.59, 2.62, 2.62, 2.67]}, "next_atom_beyond_those_A": 3.17, "Voronoi_volume_A3": 12.7, "from_the_nearest_Si_site_A": 0.16, "Bader_charge_e": -0.57}, "emptiest_Si_site_before_it_was_emptied": {"neighbours_A": {"Si": [2.58, 2.63, 2.63, 2.63, 2.63, 3.21, 3.21, 3.21, 3.21], "W": [2.61, 2.61, 2.61, 2.61, 2.61]}, "next_atom_beyond_those_A": 4.12, "Voronoi_volume_A3": 13.4}, "nearest_atom_to_that_site_now_A": 2.45, "B_to_that_A": 5.1, "over_the_lowest_form_eV": {"r²SCAN": 0.0}}, {"form": "B", "B": {"neighbours_A": {"W": [2.27, 2.27, 2.28, 2.28]}, "next_atom_beyond_those_A": 3.34, "Voronoi_volume_A3": 15.8, "from_the_nearest_Si_site_A": 1.29, "Bader_charge_e": -0.66}, "emptiest_Si_site_before_it_was_emptied": {"neighbours_A": {"Si": [2.58, 2.63, 2.63, 2.63, 2.63, 3.21, 3.21, 3.21, 3.21], "W": [2.61, 2.61, 2.61, 2.61, 2.61]}, "next_atom_beyond_those_A": 4.12, "Voronoi_volume_A3": 13.4}, "nearest_atom_to_that_site_now_A": 1.29, "B_to_that_A": 1.29, "over_the_lowest_form_eV": {"r²SCAN": 0.0}}, {"form": "C", "B": {"neighbours_A": {"Si": [2.4, 2.62, 2.63, 2.63, 2.63], "W": [2.5, 2.5, 2.51, 2.51, 2.76]}, "next_atom_beyond_those_A": 3.2, "Voronoi_volume_A3": 12.7, "from_the_nearest_Si_site_A": 0.15, "Bader_charge_e": -0.56}, "emptiest_Si_site_before_it_was_emptied": {"neighbours_A": {"Si": [2.58, 2.63, 2.63, 2.63, 2.63, 3.21, 3.21, 3.21, 3.21], "W": [2.61, 2.61, 2.61, 2.61, 2.61]}, "next_atom_beyond_those_A": 4.12, "Voronoi_volume_A3": 13.4}, "nearest_atom_to_that_site_now_A": 2.44, "B_to_that_A": 6.31, "over_the_lowest_form_eV": {"r²SCAN": 0.04}}, {"form": "D", "B": {"neighbours_A": {"Si": [2.41, 2.47, 2.47, 2.71, 2.71], "W": [2.44, 2.44, 2.63, 2.63, 2.75]}, "next_atom_beyond_those_A": 3.2, "Voronoi_volume_A3": 12.8, "from_the_nearest_Si_site_A": 0.2, "Bader_charge_e": -0.6}, "emptiest_Si_site_before_it_was_emptied": {"neighbours_A": {"Si": [2.58, 2.63, 2.63, 2.63, 2.63, 3.21, 3.21, 3.21, 3.21], "W": [2.61, 2.61, 2.61, 2.61, 2.61]}, "next_atom_beyond_those_A": 4.12, "Voronoi_volume_A3": 13.4}, "nearest_atom_to_that_site_now_A": 2.44, "B_to_that_A": 3.06, "over_the_lowest_form_eV": {"r²SCAN": 0.13}}, {"form": "E", "B": {"neighbours_A": {"Si": [2.09, 2.09], "W": [2.36, 2.36]}, "next_atom_beyond_those_A": 2.76, "Voronoi_volume_A3": 15.1, "from_the_nearest_Si_site_A": 1.49, "Bader_charge_e": -0.95}, "emptiest_Si_site_before_it_was_emptied": {"neighbours_A": {"Si": [2.58, 2.63, 2.63, 2.63, 2.63, 3.21, 3.21, 3.21, 3.21], "W": [2.61, 2.61, 2.61, 2.61, 2.61]}, "next_atom_beyond_those_A": 4.12, "Voronoi_volume_A3": 13.4}, "nearest_atom_to_that_site_now_A": 1.49, "B_to_that_A": 1.49, "over_the_lowest_form_eV": {"r²SCAN": 0.16}}, {"form": "F", "B": {"neighbours_A": {"Si": [2.43, 2.54, 2.55, 2.55], "W": [2.46, 2.52, 2.52, 2.62, 2.75]}, "next_atom_beyond_those_A": 3.16, "Voronoi_volume_A3": 13.7, "from_the_nearest_Si_site_A": 0.14, "Bader_charge_e": -0.58}, "emptiest_Si_site_before_it_was_emptied": {"neighbours_A": {"Si": [2.58, 2.63, 2.63, 2.63, 2.63, 3.21, 3.21, 3.21, 3.21], "W": [2.61, 2.61, 2.61, 2.61, 2.61]}, "next_atom_beyond_those_A": 4.12, "Voronoi_volume_A3": 13.4}, "nearest_atom_to_that_site_now_A": 2.44, "B_to_that_A": 2.76, "over_the_lowest_form_eV": {"r²SCAN": 0.32}}], "main_hops": [{"hop": 1, "between_forms": ["F", "E"], "atoms_that_move_A": [["B", 1.6]], "B_at_the_top": {"neighbours_A": {"W": [2.32, 2.5, 2.66, 2.79], "Si": [2.4, 2.51, 2.7, 2.76, 2.87, 2.9]}, "next_atom_beyond_those_A": 3.12, "Voronoi_volume_A3": 14.7, "Bader_charge_e": -0.45}, "top_over_its_two_ends_eV": {"r²SCAN": [0.12, 0.28]}, "top_over_the_lowest_form_eV": {"r²SCAN": 0.44}}, {"hop": 2, "between_forms": ["D", "F"], "atoms_that_move_A": [["Si", 2.33]], "Si_at_the_top": {"neighbours_A": {"W": [2.37, 2.44, 2.68], "Si": [2.38, 2.75, 2.88], "B": [2.58]}, "next_atom_beyond_those_A": 3.0, "Voronoi_volume_A3": 16.1, "Bader_charge_e": 0.11}, "top_over_its_two_ends_eV": {"r²SCAN": [0.57, 0.38]}, "top_over_the_lowest_form_eV": {"r²SCAN": 0.7}}], "lowest_route_in_any_direction": {"hops_in_a_repeat": 12, "repeat_A": 4.54, "highest_hop": 2, "migration_barrier_eV": {"r²SCAN": 0.7, "PBEsol": 0.69, "RPBE": 0.64}}}], "at_the_interface": [{"defect": "B in place of Si, with one Si vacancy", "searched": {"PET-MAD": {"starts": 178, "forms": 183, "paths": 1068}, "r²SCAN": {"forms": 13, "paths": 7, "further_tops_looked_at": 46}}, "forms": [{"form": "A", "B": {"height_A": -1.47, "neighbours_A": {"Si": [2.29, 2.58, 2.64, 2.64, 2.98, 2.98], "W": [2.31, 2.47, 2.47, 2.5], "Ti": [2.33]}, "next_atom_beyond_those_A": 3.92, "Voronoi_volume_A3": 11.6, "from_the_nearest_Si_site_A": 0.11, "Bader_charge_e": -0.82}, "emptiest_Si_site_before_it_was_emptied": {"height_A": -1.39, "neighbours_A": {"Ti": [2.46], "W": [2.46, 2.59, 2.64, 2.64], "Si": [2.47, 2.56, 2.56, 2.58, 3.05, 3.05]}, "next_atom_beyond_those_A": 3.96, "Voronoi_volume_A3": 13.0}, "nearest_atom_to_that_site_now_A": 2.28, "B_to_that_A": 5.2, "over_the_lowest_form_eV": {"r²SCAN": 0.0}}, {"form": "B", "B": {"height_A": -1.05, "neighbours_A": {"W": [2.22, 2.25]}, "next_atom_beyond_those_A": 2.52, "Voronoi_volume_A3": 15.5, "from_the_nearest_Si_site_A": 1.04, "Bader_charge_e": -0.74}, "emptiest_Si_site_before_it_was_emptied": {"height_A": -1.37, "neighbours_A": {"Ti": [2.47], "Si": [2.48, 2.6, 2.6, 2.6, 3.06, 3.06], "W": [2.48, 2.57, 2.62, 2.62]}, "next_atom_beyond_those_A": 3.95, "Voronoi_volume_A3": 13.2}, "nearest_atom_to_that_site_now_A": 1.58, "B_to_that_A": 1.58, "over_the_lowest_form_eV": {"r²SCAN": 0.94}}, {"form": "C", "B": {"height_A": -0.57, "neighbours_A": {"Si": [2.05], "W": [2.33, 2.33], "Ti": [2.37, 2.37, 2.42]}, "next_atom_beyond_those_A": 2.94, "Voronoi_volume_A3": 13.5, "from_the_nearest_Si_site_A": 0.91, "Bader_charge_e": -1.36}, "emptiest_Si_site_before_it_was_emptied": {"height_A": -3.38, "neighbours_A": {"W": [2.57, 2.59, 2.61, 2.61, 2.66], "Si": [2.58, 2.62, 2.62, 2.67, 2.69, 3.24, 3.24, 3.25, 3.25]}, "next_atom_beyond_those_A": 4.08, "Voronoi_volume_A3": 13.6}, "nearest_atom_to_that_site_now_A": 2.47, "B_to_that_A": 3.53, "over_the_lowest_form_eV": {"r²SCAN": 1.73}}, {"form": "D", "B": {"height_A": -0.6, "neighbours_A": {"Si": [2.05, 2.27], "W": [2.33, 2.36], "Ti": [2.38, 2.39, 2.41]}, "next_atom_beyond_those_A": 2.9, "Voronoi_volume_A3": 11.4, "from_the_nearest_Si_site_A": 0.91, "Bader_charge_e": -1.43}, "emptiest_Si_site_before_it_was_emptied": {"height_A": -1.09, "neighbours_A": {"W": [2.58, 2.61, 2.64, 2.67], "Si": [2.59, 2.6, 2.68, 2.69], "Ti": [2.71, 2.71]}, "next_atom_beyond_those_A": 3.25, "Voronoi_volume_A3": 14.2}, "nearest_atom_to_that_site_now_A": 1.98, "B_to_that_A": 3.21, "host_atoms_well_off_their_sites": 1, "over_the_lowest_form_eV": {"r²SCAN": 2.16}}, {"form": "E", "B": {"height_A": -1.16, "neighbours_A": {"W": [2.42, 2.51, 2.55, 2.69], "Si": [2.49, 2.6, 2.62, 2.77], "Ti": [2.68, 2.72]}, "next_atom_beyond_those_A": 3.15, "Voronoi_volume_A3": 13.4, "from_the_nearest_Si_site_A": 0.12, "Bader_charge_e": -0.77}, "emptiest_Si_site_before_it_was_emptied": {"height_A": -1.09, "neighbours_A": {"W": [2.6, 2.6, 2.64, 2.68], "Si": [2.6, 2.65, 2.69, 2.69], "Ti": [2.7, 2.7]}, "next_atom_beyond_those_A": 3.25, "Voronoi_volume_A3": 14.3}, "nearest_atom_to_that_site_now_A": 2.43, "B_to_that_A": 4.51, "over_the_lowest_form_eV": {"r²SCAN": 2.18}}], "main_hops": [{"hop": 1, "between_forms": ["one that isn't listed", "E"], "atoms_that_move_A": [["Si", 2.54], ["Si", 2.11]], "Si_at_the_top": {"height_A": -1.07, "neighbours_A": {"W": [2.46, 2.54], "Si": [2.57, 2.72], "Ti": [2.61, 2.93]}, "next_atom_beyond_those_A": 3.13, "Voronoi_volume_A3": 18.0, "Bader_charge_e": -0.4}, "top_over_the_lowest_form_eV": {"r²SCAN": 2.3}}, {"hop": 2, "between_forms": ["E", "B"], "atoms_that_move_A": [["Si", 2.26], ["B", 1.03]], "B_at_the_top": {"height_A": -1.08, "neighbours_A": {"Si": [2.27, 2.79, 2.8], "W": [2.41, 2.41, 2.47], "Ti": [2.57, 2.71]}, "next_atom_beyond_those_A": 2.95, "Voronoi_volume_A3": 13.9, "Bader_charge_e": -0.88}, "top_over_its_two_ends_eV": {"r²SCAN": [0.12, 1.36]}, "top_over_the_lowest_form_eV": {"r²SCAN": 2.31}}, {"hop": 3, "between_forms": ["D", "C"], "atoms_that_move_A": [["Si", 1.9]], "Si_at_the_top": {"height_A": -1.52, "neighbours_A": {"Si": [2.38], "W": [2.39, 2.46, 2.71], "B": [2.42], "Ti": [2.84]}, "next_atom_beyond_those_A": 3.06, "Voronoi_volume_A3": 17.2, "Bader_charge_e": -0.14}, "top_over_its_two_ends_eV": {"r²SCAN": [0.27, 0.7]}, "top_over_the_lowest_form_eV": {"r²SCAN": 2.43}}], "lowest_route_along_[-111]": {"hops_in_a_repeat": 14, "repeat_A": {"[-111]": 4.57, "the normal to [-111]": 7.85}, "highest_hop": 3, "migration_barrier_eV": {"r²SCAN": 2.43, "PBEsol": 2.47, "RPBE": 2.25}}, "lowest_route_along_the_normal_to_[-111]": {"hops_in_a_repeat": 14, "repeat_A": {"[-111]": 4.57, "the normal to [-111]": 7.85}, "highest_hop": 3, "migration_barrier_eV": {"r²SCAN": 2.43, "PBEsol": 2.47, "RPBE": 2.25}}}], "result": {"in the perfect crystal": {"migration_barrier_eV": {"r²SCAN": 0.7, "PBEsol": 0.69, "RPBE": 0.64}}, "along [-111]": {"migration_barrier_eV": {"r²SCAN": 2.43, "PBEsol": 2.47, "RPBE": 2.25}}, "along the normal to [-111]": {"migration_barrier_eV": {"r²SCAN": 2.43, "PBEsol": 2.47, "RPBE": 2.25}}, "segregation_energy_eV_negative_if_bound": {"r²SCAN": -1.39, "PBEsol": -1.16, "RPBE": -1.16}, "easiest_top_over_the_lowest_state_in_the_perfect_crystal_eV": {"r²SCAN": 1.04, "PBEsol": 1.31, "RPBE": 1.09}, "easiest_direction_less_the_perfect_crystal_eV": {"r²SCAN": 1.73, "PBEsol": 1.78, "RPBE": 1.61}, "agreement": "The methods agree on the sign. In r²SCAN, PBEsol and RPBE the migration barrier is higher along the interface. They span 0.17 eV, or 10% of the largest.", "with_the_segregation_energy_counted": {"about": "That difference plus the segregation energy is the change in the activation energy of the flux that this defect carries, while it's dilute and in equilibrium with the perfect crystal. A strongly bound one soon fills its sites, and then gains less. Another defect may carry more.", "easiest_direction_less_the_perfect_crystal_eV": {"r²SCAN": 0.34, "PBEsol": 0.62, "RPBE": 0.45}, "agreement": "The methods agree on the sign. In r²SCAN, PBEsol and RPBE that flux has a higher activation energy along the interface. They span 0.28 eV, or 45% of the largest."}, "log10_rates": {"about": "The common logarithm of (kT/h) exp(−E/kT), per second, with that migration barrier as E. The prefactor is assumed, and entropies and correlation are left out, so it may be off by a few powers of ten. It's for a defect that is already there.", "at_100_C": {"easiest direction": {"r²SCAN": -19.9, "PBEsol": -20.5, "RPBE": -17.5, "spread": 3.0}, "perfect crystal": {"r²SCAN": 3.4, "PBEsol": 3.6, "RPBE": 4.2, "spread": 0.8}}, "at_400_C": {"easiest direction": {"r²SCAN": -5.0, "PBEsol": -5.3, "RPBE": -3.7, "spread": 1.6}, "perfect crystal": {"r²SCAN": 7.9, "PBEsol": 8.0, "RPBE": 8.4, "spread": 0.5}}}}, "structures": {"of": "B in place of Si, with one Si vacancy, at the interface, relaxed in r²SCAN", "cell_A": [[9.0291, 0.0, 0.0], [4.4596, 7.8509, 0.0], [1.1133, 0.648, 23.2139]], "interface_at_z_A": 11.61, "symbols": "W W W W N N N N N N N N N Ti Ti Ti Ti Ti Ti Ti Ti Ti Si Si Si Si Si Si Si Si W W W W W W W W W W W W W W W W W W W W Ti Ti Ti Ti Ti Ti Ti Ti Ti N N N N N N N N N Ti Ti Ti Ti Ti Ti Ti Ti Ti N N N N N N N N N Ti Ti Ti Ti Ti Ti Ti Ti Ti Si Si Si Si Si Si Si Si Si Si Si Si Si Si Si Si Si Si Si Si Si Si Si Si Si Si Si Si Si Si Si Si Si Si Si Si Si Si B", "lowest_form_A": [[2.15, 1.26, 22.36], [6.65, 1.26, 22.34], [4.37, 5.17, 22.34], [8.89, 5.18, 22.28], [10.4, 6.06, 18.76], [7.42, 0.82, 18.83], [8.9, 3.42, 18.77], [4.37, 6.05, 18.83], [1.39, 0.82, 18.82], [2.88, 3.44, 18.83], [7.36, 6.06, 18.77], [4.41, 0.82, 18.83], [5.9, 3.44, 18.82], [8.89, 5.18, 19.73], [10.36, 7.77, 19.97], [7.42, 2.59, 19.98], [11.87, 5.18, 19.97], [13.38, 7.79, 20.06], [10.4, 2.57, 19.94], [5.91, 5.18, 19.98], [7.37, 7.78, 19.94], [4.42, 2.57, 20.03], [4.37, 2.55, 22.5], [11.16, 3.83, 22.22], [8.94, 2.5, 22.19], [6.61, 3.85, 22.22], [6.58, 6.55, 22.19], [13.4, 7.81, 22.52], [11.2, 6.52, 22.19], [8.84, 7.82, 22.22], [6.64, 6.49, 1.36], [11.13, 6.48, 1.39], [4.42, 2.58, 1.38], [8.92, 2.57, 1.36], [7.78, 4.53, 3.64], [3.26, 4.53, 3.65], [5.55, 0.61, 3.65], [1.03, 0.6, 3.66], [8.91, 2.58, 5.92], [4.41, 2.57, 5.93], [11.15, 6.5, 5.94], [6.64, 6.48, 5.92], [1.06, 0.62, 8.15], [5.55, 0.61, 8.23], [3.27, 4.53, 8.23], [7.78, 4.53, 8.21], [6.76, 6.41, 10.41], [11.02, 6.42, 10.44], [4.4, 2.57, 10.48], [8.91, 2.72, 10.41], [4.4, 2.57, 13.01], [5.87, 5.16, 12.71], [7.37, 7.82, 12.73], [7.38, 2.56, 12.71], [8.89, 5.18, 12.46], [10.38, 7.8, 12.77], [10.43, 2.55, 12.73], [11.91, 5.18, 12.77], [13.39, 7.8, 12.55], [5.92, 1.69, 13.96], [7.4, 4.31, 13.83], [8.88, 6.91, 13.85], [8.91, 1.68, 13.86], [10.39, 4.31, 13.85], [11.9, 6.93, 13.87], [2.88, 1.68, 13.96], [4.39, 4.32, 13.96], [5.86, 6.93, 13.86], [4.4, 0.79, 15.16], [5.92, 3.45, 15.16], [7.4, 6.04, 15.02], [7.42, 0.81, 15.1], [8.9, 3.45, 15.02], [10.37, 6.04, 15.04], [1.39, 0.82, 15.08], [2.86, 3.44, 15.16], [4.37, 6.06, 15.1], [10.4, 7.79, 16.35], [7.42, 2.55, 16.34], [8.88, 5.18, 16.3], [13.39, 7.8, 16.35], [10.4, 2.55, 16.34], [11.91, 5.2, 16.35], [7.35, 7.79, 16.34], [4.4, 2.56, 16.39], [5.88, 5.2, 16.34], [8.88, 6.94, 17.56], [5.9, 1.69, 17.65], [7.37, 4.3, 17.55], [11.88, 6.92, 17.6], [8.92, 1.7, 17.59], [10.42, 4.3, 17.55], [5.88, 6.92, 17.59], [2.9, 1.69, 17.64], [4.38, 4.31, 17.65], [8.88, 7.8, 1.36], [2.14, 1.25, 1.41], [13.41, 7.81, 1.42], [6.67, 1.26, 1.36], [6.66, 3.88, 1.32], [4.39, 5.18, 1.36], [11.16, 3.88, 1.36], [8.89, 5.18, 1.31], [10.03, 5.84, 3.67], [7.75, 7.14, 3.65], [5.52, 5.84, 3.65], [12.26, 7.14, 3.67], [7.8, 1.92, 3.65], [5.52, 3.22, 3.67], [3.29, 1.92, 3.67], [10.03, 3.22, 3.65], [11.18, 3.88, 5.95], [8.89, 5.18, 5.94], [6.66, 3.88, 5.93], [4.38, 5.18, 5.96], [13.4, 7.8, 5.95], [6.67, 1.26, 5.96], [8.9, 7.81, 5.95], [2.15, 1.26, 5.97], [3.28, 1.91, 8.3], [10.05, 3.22, 8.21], [7.82, 1.89, 8.25], [5.52, 3.22, 8.27], [5.51, 5.87, 8.25], [12.29, 7.16, 8.31], [10.0, 5.82, 8.24], [7.76, 7.16, 8.21], [8.9, 7.78, 10.52], [1.89, 1.1, 10.56], [6.91, 1.07, 10.53], [6.67, 3.89, 10.5], [4.34, 5.49, 10.53], [11.16, 3.9, 10.52], [8.88, 5.17, 10.13]], "top_of_the_easiest_route_A": [[2.15, 1.26, 22.36], [6.65, 1.26, 22.34], [4.37, 5.17, 22.34], [8.89, 5.18, 22.28], [10.4, 6.06, 18.76], [7.42, 0.82, 18.83], [8.9, 3.42, 18.77], [4.37, 6.05, 18.83], [1.39, 0.82, 18.82], [2.88, 3.44, 18.83], [7.36, 6.06, 18.77], [4.41, 0.82, 18.83], [5.9, 3.44, 18.82], [8.89, 5.18, 19.73], [10.36, 7.77, 19.97], [7.42, 2.59, 19.98], [11.87, 5.18, 19.97], [13.38, 7.79, 20.06], [10.4, 2.57, 19.94], [5.91, 5.18, 19.98], [7.37, 7.78, 19.94], [4.42, 2.57, 20.03], [4.37, 2.55, 22.5], [11.16, 3.83, 22.22], [8.94, 2.5, 22.19], [6.61, 3.85, 22.22], [6.58, 6.55, 22.19], [13.4, 7.81, 22.52], [11.2, 6.52, 22.19], [8.84, 7.82, 22.22], [6.64, 6.5, 1.34], [11.13, 6.49, 1.37], [4.42, 2.58, 1.37], [8.92, 2.58, 1.34], [7.78, 4.55, 3.61], [3.26, 4.55, 3.62], [5.55, 0.62, 3.62], [1.04, 0.62, 3.64], [8.92, 2.6, 5.88], [4.43, 2.6, 5.86], [11.14, 6.51, 5.87], [6.64, 6.51, 5.87], [1.0, 0.61, 8.14], [5.58, 0.62, 8.19], [3.26, 4.63, 8.18], [7.77, 4.56, 8.16], [6.58, 6.56, 10.41], [11.16, 6.48, 10.42], [4.54, 2.8, 10.53], [8.95, 2.56, 10.42], [4.41, 2.55, 13.03], [5.86, 5.12, 12.73], [7.32, 7.82, 12.73], [7.36, 2.56, 12.73], [8.88, 5.16, 12.7], [10.39, 7.78, 12.77], [10.43, 2.51, 12.71], [11.92, 5.15, 12.77], [13.41, 7.8, 12.67], [5.93, 1.67, 13.97], [7.38, 4.3, 13.89], [8.87, 6.92, 13.84], [8.9, 1.68, 13.9], [10.4, 4.29, 13.87], [11.89, 6.92, 13.9], [2.87, 1.67, 13.95], [4.38, 4.31, 13.98], [5.86, 6.91, 13.9], [4.4, 0.77, 15.15], [5.92, 3.44, 15.16], [7.39, 6.04, 15.05], [7.4, 0.81, 15.12], [8.9, 3.43, 15.05], [10.37, 6.04, 15.07], [1.4, 0.82, 15.11], [2.85, 3.43, 15.15], [4.36, 6.04, 15.12], [10.39, 7.79, 16.36], [7.41, 2.54, 16.36], [8.88, 5.17, 16.32], [13.38, 7.79, 16.36], [10.4, 2.54, 16.36], [11.91, 5.19, 16.36], [7.35, 7.79, 16.36], [4.39, 2.56, 16.4], [5.87, 5.19, 16.36], [8.88, 6.94, 17.56], [5.9, 1.69, 17.66], [7.37, 4.3, 17.56], [11.88, 6.92, 17.61], [8.92, 1.69, 17.6], [10.42, 4.3, 17.56], [5.87, 6.92, 17.6], [2.9, 1.69, 17.65], [4.38, 4.3, 17.66], [8.88, 7.81, 1.35], [2.14, 1.26, 1.4], [13.42, 7.82, 1.42], [6.67, 1.27, 1.35], [6.66, 3.89, 1.3], [4.39, 5.19, 1.35], [11.16, 3.88, 1.35], [8.9, 5.19, 1.3], [10.02, 5.85, 3.64], [7.76, 7.16, 3.63], [5.52, 5.85, 3.62], [12.26, 7.16, 3.64], [7.8, 1.94, 3.63], [5.53, 3.24, 3.66], [3.29, 1.93, 3.65], [10.04, 3.24, 3.64], [11.2, 3.87, 5.96], [8.9, 5.2, 5.89], [6.66, 3.9, 5.91], [4.38, 5.2, 5.91], [13.42, 7.84, 5.9], [6.66, 1.28, 5.93], [8.88, 7.87, 5.94], [2.19, 1.31, 6.01], [10.14, 3.16, 8.2], [7.79, 1.96, 8.19], [5.44, 3.21, 8.21], [5.52, 5.85, 8.18], [12.25, 7.17, 8.09], [10.03, 5.88, 8.16], [7.74, 7.21, 8.1], [3.65, 0.62, 10.09], [13.29, 7.82, 10.16], [6.62, 1.19, 10.54], [6.75, 3.94, 10.47], [4.34, 5.34, 10.53], [11.22, 3.83, 10.44], [8.92, 5.3, 10.24], [5.89, 8.72, 11.01]]}, "run_times": ["search for forms and paths on the learned potential PET-MAD (134 atoms): 2,975 s on 16 vCPUs (Intel Xeon).", "r²SCAN relaxations of forms, paths and saddles in the DFT code, 14 runs (134 atoms): 12 to 233 s each on one H100.", "force constants on the learned potential PET-MAD, from which DFT's optimiser starts, 8 runs (134 atoms): 34 to 257 s each on 8 vCPUs (AMD EPYC, Intel Xeon).", "search for forms and paths on the learned potential PET-MAD, 17 runs (80 to 134 atoms): 7 to 1,896 s each on 8 vCPUs (AMD EPYC, Intel Xeon).", "r²SCAN single point, with a search for lower electronic states, in the DFT code, 10 runs (134 to 432 atoms): 38 to 51 s each on one H100.", "PBEsol stresses of the perfect crystal, for its lattice, in the DFT code (3 atoms): 22 s on 16 vCPUs (AMD EPYC).", "PBEsol single point, with a search for lower electronic states, in the DFT code, 4 runs (134 to 432 atoms): 22 to 29 s each on one H100.", "RPBE stresses of the perfect crystal, for its lattice, in the DFT code (3 atoms): 25 s on 16 vCPUs (AMD EPYC).", "RPBE single point, with a search for lower electronic states, in the DFT code, 4 runs (134 to 432 atoms): 23 to 31 s each on one H100.", "r²SCAN single point, with a search for lower electronic states, in the DFT code (135 atoms): 47 s on one H200.", "PBEsol single point, with a search for lower electronic states, in the DFT code (135 atoms): 23 s on one H200.", "RPBE single point, with a search for lower electronic states, in the DFT code (135 atoms): 27 s on one H200.", "r²SCAN relaxations of forms, paths and saddles in the DFT code, 14 runs (80 atoms): 131 to 859 s each on 8 vCPUs (AMD EPYC 9755, Intel Xeon 6975P-C, Intel Xeon Platinum 8259CL).", "r²SCAN single point, with a search for lower electronic states, in the DFT code, 11 runs (80 to 81 atoms): 165 to 588 s each on 8 vCPUs (AMD EPYC, AMD EPYC 9755, Intel Xeon, Intel Xeon 6975P-C).", "PBEsol single point, with a search for lower electronic states, in the DFT code, 6 runs (80 to 81 atoms): 87 to 215 s each on 8 vCPUs (AMD EPYC, AMD EPYC 9755).", "RPBE single point, with a search for lower electronic states, in the DFT code, 6 runs (80 to 81 atoms): 119 to 252 s each on 8 vCPUs (AMD EPYC, AMD EPYC 9755, Intel Xeon, Intel Xeon 6975P-C).", "r²SCAN relaxation (80 atoms): 29 s on 8 vCPUs (AMD EPYC).", "r²SCAN relaxation (431 atoms): 13 s on one H100."]}